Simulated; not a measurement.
{"material": "P-3m1 PtS₂(0001) on R-3m RbSmO₂(0001)", "family": "junctions of semiconductors and insulators", "design": {"substrate": "RbSmO2", "film": "PtS2", "fit": 1}, "method": "One abrupt interface between two stoichiometric slabs in vacuum, at 0 K, with the film strained to the substrate. Indices are on the axes of each space group's standard setting. Each crystal was relaxed beforehand in r²SCAN+rVV10 in VASP. The learned potential PET-MAD ranked its faces and endings, and with D3 chose the arrangement, and but for magnetic metals and some other magnets set the film's thinning and inner displacements and each slab's far face, which DFT holds as they are. r²SCAN+rVV10 in our DFT code (PAW, 480 eV, dipole correction) relaxed up to 6 Å on each side of the interface, and the same atoms of each slab alone, for up to three pairs of endings. The values are those of the pair with the highest work of separation less the cost of its two cuts, which is the potential's less what the bare slabs gain in DFT. Band edges are those of the unstrained bulk crystals in HSE06, plus any spin–orbit shift from r²SCAN in VASP, lined up by the atoms' potentials in each slab's middle, and followed to the interface along any field there.", "check_against_measurements": {"summary": "The valence offsets were compared with published measurements on 103 pairs, whatever face was measured, and the conduction offsets on 40, many of them derived from measured gaps. They were 0.91 and 0.93 eV off (root mean square). Half of the valence offsets were within 0.38 eV, but 19 missed by over 1 eV, and the worst by 3.9 eV. Sorted afterwards, those with a face that is said to be made neutral by a partly filled plane, or with a warning of a field, did no better than predicting no change, and those with a gap of over 6 eV were about 1.2 eV off. The work and the dipole are unchecked. About a fifth of the library was added after this comparison: most of its magnets, ordered alloys and semimetals, every crystal of over 24 atoms, and those with Pr, Nd or a noble gas.", "properties": {"valence offset": {"bar": "missed, with a mean error in a change of 0.92 eV, against a bar of 0.35 and 1.76 for predicting no change", "least_change_taken_as_resolved": "0.95 eV"}, "conduction offset": {"bar": "missed, with a mean error in a change of 0.70 eV, against a bar of 0.35 and 1.42 for predicting no change", "least_change_taken_as_resolved": "0.95 eV"}}}, "known_limit": "Where our DFT code holds a lanthanide's 4f shell in the core, it uses pslibrary's PAW files with an added f projector. That projector was set by agreement with VASP, so a repeat in VASP isn't wholly independent.", "warnings": ["The 4f electrons of Sm are held in the core, as for a trivalent atom, by pslibrary's PAW files with an added f projector that was set by agreement with VASP.", "Nothing tests how far the two crystals would react in time, or whether this interface could be grown. Other faces, endings or oxygen contents can give very different values."], "caution": "Some of these results are doubtful; see the notes after them.", "substrate": {"formula": "RbSmO2", "space_group": "R-3m", "lattice_lengths_A": [3.572, 3.572, 19.51], "face": "(0001)", "cells_in_the_ending": 2, "outer_planes_before_relaxing": "Rb, O₂ at 2.1 Å", "on_the_relaxed_bare_face": "each element's outermost atom lies at a depth of 0.0 Å for Rb, 1.7 Å for O and 2.9 Å for Sm", "hse06_gap_eV": 4.88, "r2scan_rvv10_gap_without_spin_orbit_coupling_eV": 3.89, "spin_orbit_coupling_included": true, "bare_ionisation_energy_eV": 2.38, "bare_electron_affinity_eV": -2.51}, "film": {"formula": "PtS2", "space_group": "P-3m1", "lattice_lengths_A": [3.556, 3.556, 5.094], "face": "(0001)", "cells_in_the_ending": 1, "outer_planes_before_relaxing": "S, Pt at 1.2 Å, S at 2.5 Å", "on_the_relaxed_bare_face": "each element's outermost atom lies at a depth of 0.0 Å for S and 1.2 Å for Pt", "note": "The lattice lengths are the unstrained crystal's, and the bare levels the strained film's.", "hse06_gap_eV": 1.2, "r2scan_rvv10_gap_without_spin_orbit_coupling_eV": 0.73, "spin_orbit_coupling_included": true, "bare_ionisation_energy_eV": 5.99, "bare_electron_affinity_eV": 4.79}, "fit": "2 cells of PtS₂(0001) on 2 of RbSmO₂(0001), with [11-20] along [11-20], in 22.1 Å² and 54 atoms; the film is strained by +0.4% and +0.4% in the plane and −0.7% along its normal", "values": {"valence_offset_eV": -0.2, "conduction_offset_eV": -3.89, "work_of_separation_J_per_m2": 0.4, "shortest_distance_across_A": 3.49, "interface_dipole_eV": 3.41, "alignment": "staggered (type II), with the lower conduction edge in PtS₂ and the higher valence edge in RbSmO₂"}, "standard_errors": {}, "definitions": {"valence_offset_eV": "The film's valence edge less the substrate's.", "conduction_offset_eV": "The film's conduction edge less the substrate's.", "work_of_separation_J_per_m2": "The energy to part the interface into two relaxed slabs, with the film still strained.", "shortest_distance_across_A": "The shortest distance between an atom of the substrate and one of the film.", "interface_dipole_eV": "How far joining raises the film's levels against the substrate's, from where a common vacuum level puts them."}, "search": ["the learned potential PET-MAD, with D3's dispersion, relaxed 32 placings, and has a work of separation of 0.71 J/m² for this one", "RbSmO₂(0001) is made neutral by a partly filled outer plane, and ends, before relaxing and in 2 cells of its face, in Rb, O₂ at 2.1 Å", "PtS₂ ends, before relaxing and in one cell of its face, in S, Pt at 1.2 Å, S at 2.5 Å", "the potential has no spin, and was given Y in place of Sm"], "other_endings": [], "bonding": "shortest distance across 3.49 Å (S–Rb, the film's atom first); contacts within 1.17 times their covalent radii and 0.7 Å of both atoms' shortest: S–Rb 13.6 per nm² at 3.49–3.51 Å", "structure": {"cell_A": [[-1.786, 3.093, 0.0], [-5.358, -3.093, 0.0], [0.0, 0.0, 57.6]], "symbols": "Rb O O Sm Sm O O Rb Rb O O Sm Sm O O Rb Rb O O Sm Sm O O Rb S Pt S S Pt S S Pt S S Pt S S Pt S S Pt S S Pt S S Pt S S Pt S S Pt S", "substrate_atoms": 24, "positions_from_the_learned_potential_A": [[-3.7, -0.08, 6.62], [-5.32, -1.01, 8.55], [-1.86, -1.07, 8.43], [-1.78, 1.04, 9.5], [-3.59, -2.07, 9.64], [-3.55, 0.01, 10.73], [-0.04, -0.02, 10.68], [-1.79, -1.03, 12.76], [-5.36, -1.03, 12.76], [-3.57, -2.06, 14.84], [-1.79, 1.03, 14.84], [-0.0, 0.0, 16.01], [-3.57, 0.0, 16.01], [-1.79, -1.03, 17.19], [-5.36, -1.03, 17.19], [-1.79, 1.03, 19.27], [-3.57, -2.06, 19.27], [-3.59, -0.02, 21.21], [-7.11, 0.01, 21.26], [-5.38, -1.05, 22.49], [-3.56, 2.06, 22.37], [-1.83, 1.0, 23.41], [-5.3, 1.06, 23.5], [-3.48, 0.03, 25.44], [-7.02, 0.02, 50.98], [-5.23, -1.01, 49.75], [-1.66, 1.05, 48.55], [-7.03, 0.02, 45.93], [-5.25, -1.01, 44.71], [-1.67, 1.05, 43.49], [-7.03, 0.02, 40.87], [-5.25, -1.01, 39.65], [-1.67, 1.05, 38.44], [-7.03, 0.02, 35.81], [-5.25, -1.01, 34.6], [-1.67, 1.05, 33.38], [-7.03, 0.02, 30.69], [-5.25, -1.01, 29.47], [-1.68, 1.05, 28.26], [-3.45, 0.02, 50.98], [-3.45, 2.08, 49.75], [-5.23, 1.05, 48.55], [-3.46, 0.02, 45.93], [-3.46, 2.08, 44.71], [-5.25, 1.05, 43.49], [-3.46, 0.02, 40.87], [-3.46, 2.08, 39.65], [-5.25, 1.05, 38.44], [-3.46, 0.02, 35.81], [-3.46, 2.08, 34.6], [-5.25, 1.05, 33.38], [-3.46, 0.02, 30.69], [-3.46, 2.08, 29.48], [-5.25, 1.05, 28.26]], "relaxed_positions_A": [[-3.7, -0.08, 6.62], [-5.32, -1.01, 8.55], [-1.86, -1.07, 8.43], [-1.78, 1.04, 9.5], [-3.59, -2.07, 9.64], [-3.55, 0.01, 10.73], [-0.04, -0.02, 10.68], [-1.79, -1.03, 12.76], [-5.36, -1.03, 12.76], [-3.57, -2.06, 14.84], [-1.79, 1.03, 14.84], [0.0, 0.0, 16.01], [-3.57, 0.0, 16.01], [-1.79, -1.03, 17.19], [-5.36, -1.03, 17.19], [-1.79, 1.03, 19.27], [-3.57, -2.06, 19.27], [-3.61, -0.03, 21.26], [-7.11, 0.02, 21.34], [-5.38, -1.05, 22.59], [-3.57, 2.06, 22.41], [-1.85, 0.99, 23.55], [-5.28, 1.07, 23.67], [-3.46, 0.05, 25.53], [-7.03, 0.02, 51.0], [-5.24, -1.01, 49.77], [-1.67, 1.05, 48.57], [-7.04, 0.02, 45.95], [-5.25, -1.01, 44.73], [-1.68, 1.05, 43.51], [-7.04, 0.02, 40.89], [-5.25, -1.01, 39.67], [-1.68, 1.05, 38.46], [-7.04, 0.02, 35.83], [-5.25, -1.01, 34.62], [-1.68, 1.05, 33.4], [-7.03, 0.03, 30.79], [-5.24, -1.0, 29.58], [-1.66, 1.06, 28.34], [-3.45, 0.02, 51.0], [-3.45, 2.08, 49.77], [-5.24, 1.05, 48.57], [-3.46, 0.02, 45.95], [-3.46, 2.09, 44.73], [-5.25, 1.05, 43.51], [-3.46, 0.02, 40.89], [-3.46, 2.09, 39.67], [-5.25, 1.05, 38.46], [-3.46, 0.02, 35.83], [-3.46, 2.09, 34.62], [-5.25, 1.05, 33.4], [-3.45, 0.03, 30.79], [-3.45, 2.09, 29.57], [-5.24, 1.06, 28.35]], "largest_force_eV_per_A": 0.023}, "notes_on_the_results": {"warnings": ["Alone, the slab of RbSmO₂ has states deep in its gap, as a face that isn't fully reconstructed does. Its bare levels, the dipole and the work may therefore be far from a real surface's, and so may the line-up where the crystals hardly bond."]}, "run_times": ["structure search with the learned potential PET-MAD and D3 (54 atoms): 74 s on 16 vCPUs (AMD EPYC).", "r²SCAN+rVV10 potentials and edges of a bulk crystal in our DFT code, 2 runs (3 to 4 atoms): 4 to 6 s each on 16 vCPUs (AMD EPYC, Intel Xeon).", "HSE06 band edges of a bulk crystal in our DFT code (4 atoms): 40 s on 16 vCPUs (AMD EPYC).", "HSE06 band edges of a bulk crystal in our DFT code (3 atoms): 6 s on 16 vCPUs (Intel Xeon).", "r²SCAN+rVV10 relaxation of a slab in our DFT code, 3 runs (24 to 54 atoms): 24 to 212 s each on 16 vCPUs (AMD EPYC, Intel Xeon).", "r²SCAN+rVV10 single point of a slab in our DFT code, 3 runs (24 to 54 atoms): 16 to 109 s each on 16 vCPUs (Intel Xeon)."]}